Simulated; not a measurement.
{"series": "Ordered monolayers: R = undec-10-enyl; bare RuAl(110); 3.99 molecules per nm²", "what_changes": "the head", "about": "These values are gathered from the members' own records, and the series may have further members that aren't given here. A pair of members is compared in the methods that have both. The methods disagree on it if two put it in opposite orders, each by more than any stated margin, and it's otherwise too close to tell if one is within that margin. Signs are counted likewise. A percentage is null where the mean size is within the margin. Agreement between methods doesn't show that they're right.", "quantities": [{"quantity": "the energy of the equation, per molecule, in eV", "methods_and_checks": ["Plane-wave PAW DFT in VASP 6.6.1, at 0 K with no vibrations. rev-vdW-DF2 relaxed the structures, and r²SCAN+rVV10, optB88-vdW and BEEF-vdW are single points on those. These calculations missed our marks against measured monolayers, as their changes of work function are off by 69 to 87%, mostly too negative, and their energies are unchecked. A second, harder search of 55 random layers found a packing over 0.1 eV lower for 3 of them, by up to 0.3 eV (16%). It moved their changes of work function, which depend strongly on the packing, by about 0.14 eV (12%) on average, and by up to 1.6 eV."], "members": [{"member": "R–COOH → RCOO* + ½ H₂", "rev-vdW-DF2": -2.17, "r²SCAN+rVV10": -2.19, "optB88-vdW": -2.64, "BEEF-vdW": -1.83}, {"member": "R–PO(OH)₂ → RPO₃H* + ½ H₂", "rev-vdW-DF2": -2.71, "r²SCAN+rVV10": -2.86, "optB88-vdW": -3.22, "BEEF-vdW": -2.01}, {"member": "R–SH → RS* + ½ H₂", "rev-vdW-DF2": -3.01, "r²SCAN+rVV10": -3.13, "optB88-vdW": -3.26, "BEEF-vdW": -2.48}], "agreement": {"margin": 0.1, "all methods": {"on_each_member's_sign": {"agree": 3, "disagree": 0}, "on_each_pair's_order": {"agree": 2, "disagree": 0, "too_close_to_tell": 1}}, "r²SCAN+rVV10 against rev-vdW-DF2": {"on_each_member's_sign": {"agree": 3, "disagree": 0}, "on_each_pair's_order": {"agree": 3, "disagree": 0}, "mean_difference": -0.0967, "mean_absolute_difference_as_percent_of_the_mean_size": 3.7, "mean_absolute_difference_in_changes_between_members_as_percent_of_their_mean_size": 15.5}, "optB88-vdW against rev-vdW-DF2": {"on_each_member's_sign": {"agree": 3, "disagree": 0}, "on_each_pair's_order": {"agree": 2, "disagree": 0, "too_close_to_tell": 1}, "mean_difference": -0.41, "mean_absolute_difference_as_percent_of_the_mean_size": 15.6, "mean_absolute_difference_in_changes_between_members_as_percent_of_their_mean_size": 31.0}, "BEEF-vdW against rev-vdW-DF2": {"on_each_member's_sign": {"agree": 3, "disagree": 0}, "on_each_pair's_order": {"agree": 3, "disagree": 0}, "mean_difference": 0.523, "mean_absolute_difference_as_percent_of_the_mean_size": 19.9, "mean_absolute_difference_in_changes_between_members_as_percent_of_their_mean_size": 42.9}}}, {"quantity": "the change of work function, in eV", "methods_and_checks": ["Plane-wave PAW DFT in VASP 6.6.1, at 0 K with no vibrations. rev-vdW-DF2 relaxed the structures, and r²SCAN+rVV10, optB88-vdW and BEEF-vdW are single points on those. These calculations missed our marks against measured monolayers, as their changes of work function are off by 69 to 87%, mostly too negative, and their energies are unchecked. A second, harder search of 55 random layers found a packing over 0.1 eV lower for 3 of them, by up to 0.3 eV (16%). It moved their changes of work function, which depend strongly on the packing, by about 0.14 eV (12%) on average, and by up to 1.6 eV."], "members": [{"member": "R–COOH → RCOO* + ½ H₂", "rev-vdW-DF2": -1.16, "r²SCAN+rVV10": -1.2, "optB88-vdW": -1.13, "BEEF-vdW": -1.05}, {"member": "R–PO(OH)₂ → RPO₃H* + ½ H₂", "rev-vdW-DF2": -0.82, "r²SCAN+rVV10": -0.82, "optB88-vdW": -0.79, "BEEF-vdW": -0.72}, {"member": "R–SH → RS* + ½ H₂", "rev-vdW-DF2": -0.95, "r²SCAN+rVV10": -0.96, "optB88-vdW": -0.91, "BEEF-vdW": -0.84}], "agreement": {"margin": 0.3, "all methods": {"on_each_member's_sign": {"agree": 3, "disagree": 0}, "on_each_pair's_order": {"agree": 1, "disagree": 0, "too_close_to_tell": 2}}, "r²SCAN+rVV10 against rev-vdW-DF2": {"on_each_member's_sign": {"agree": 3, "disagree": 0}, "on_each_pair's_order": {"agree": 1, "disagree": 0, "too_close_to_tell": 2}, "mean_difference": -0.0167, "mean_absolute_difference_as_percent_of_the_mean_size": 1.7, "mean_absolute_difference_in_changes_between_members_as_percent_of_their_mean_size": null}, "optB88-vdW against rev-vdW-DF2": {"on_each_member's_sign": {"agree": 3, "disagree": 0}, "on_each_pair's_order": {"agree": 1, "disagree": 0, "too_close_to_tell": 2}, "mean_difference": 0.0333, "mean_absolute_difference_as_percent_of_the_mean_size": 3.4, "mean_absolute_difference_in_changes_between_members_as_percent_of_their_mean_size": null}, "BEEF-vdW against rev-vdW-DF2": {"on_each_member's_sign": {"agree": 3, "disagree": 0}, "on_each_pair's_order": {"agree": 1, "disagree": 0, "too_close_to_tell": 2}, "mean_difference": 0.107, "mean_absolute_difference_as_percent_of_the_mean_size": 10.9, "mean_absolute_difference_in_changes_between_members_as_percent_of_their_mean_size": null}}}]}